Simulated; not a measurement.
{"formula": "HfVSe4", "space_group": "C2/m", "property": "magnetic ground state among collinear orders", "method": {"name": "r²SCAN+rVV10", "program": "dft", "known_error": "On metals of V to Ni other than oxides and halides in our tests, it told rightly whether a magnet has a net moment or is an antiferromagnet in 82 of 96, made strong magnets' net moments 14% too large on average, and gave moments to 13 of 22 that have no magnetic order. Its competing phases and elements may have used any of our builds. Put on one zero, their energies agreed within 0.13 meV per atom in nine of ten, but about one magnetic run in fifty ended in another state."}, "notes": ["The moments are spins alone, and a site's is that within a sphere whose radius is about 0.4 of its atom's shortest bond.", "A label such as Se1 counts that element's sites, in the structure's order.", "The values with spin–orbit coupling rest on a further run, with no atom moved and the spins started along c. All the others leave it out.", "The polarisation is averaged over about 0.1 eV.", "Moments that are too large can reverse the polarisation's sign, as they do in iron.", "In our tests, without rVV10, r²SCAN made most magnetic metals' net moments too large, a few by over half. A weak moment can be several times too large, and even a large one may not be real.", "Without a U, r²SCAN+rVV10 can turn an insulating sulfide or selenide with moments into a metal, as r²SCAN did GaV₄S₈ in our tests, though most such metals had no gap in HSE06 either."], "caution": "Some of these results are doubtful; see the notes after them.", "values": {"magnetic_order": "ferromagnetic", "kind_of_order_is_decided_in_this_method": false, "net_moment_μB_per_formula_unit": 1.13, "magnetisation_T": 0.096, "site_moments_μB": {"V": 1.39, "Se1": -0.12, "Se2": -0.07}, "spin_polarisation_at_fermi_level_percent": 46, "with_spin_orbit": {"sizes_of_spin_moments_μB": {"V": 1.4}, "net_spin_moment_μB_per_formula_unit": 1.16}, "without_it_on_the_same_k_points": {"sizes_of_spin_moments_μB": {"V": 1.4}, "net_spin_moment_μB_per_formula_unit": 1.12}, "list_of_orders": [{"order": "parallel spins", "energy_meV_per_magnetic_atom": 0}, {"order": "spins opposed in none of the V–V pairs at 3.60 Å, none at 6.23 Å and all at 7.10 Å", "energy_meV_per_magnetic_atom": 2.5}, {"order": "spins opposed in none of the V–V pairs at 3.60 Å, half at 6.23 Å and 1/4 at 7.10 Å", "energy_meV_per_magnetic_atom": 48}, {"order": "spins opposed in half of the V–V pairs at 3.60 Å, half at 6.23 Å and half at 7.10 Å", "energy_meV_per_magnetic_atom": 71}, {"order": "spins opposed in all of the V–V pairs at 3.60 Å, all at 6.23 Å and half at 7.10 Å", "energy_meV_per_magnetic_atom": 81}]}, "structure": {"cell": {"a": 13.758, "b": 3.594, "c": 6.228, "beta": 116.77}, "sites": [["Hf", "2a", 0, 0, 0], ["V", "2d", 0, 0.5, 0.5], ["Se", "4i", 0.1237, 0, 0.7759], ["Se", "4i", 0.3713, 0, 0.6963]], "relaxed_in": "r²SCAN+rVV10", "starting_structure": "a guess, made by putting other elements into a structure that a learned potential had relaxed, and scaling its cell"}, "ground_state": {"method": "r²SCAN+rVV10", "program": "dft", "energy_above_hull_meV_per_atom": 54}, "notes_on_the_results": {"notes": ["By their coarse meshes of k-points, the list's energies can be several meV off.", "The magnetic order is undecided, since the lowest states are too close to rank with confidence. One of them has opposed spins and no net moment, and the values are for another.", "This is the lowest state found from 13 collinear starts. The list's distances and energies, per V, are from rougher runs with fewer k-points, on the structure relaxed from parallel spins. With the two compared states relaxed and with the full k-points, the best other state lies 2.5 meV per V higher. The list leaves out further states, from +88 up."]}}